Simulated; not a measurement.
{"formula": "Ra2GdBiO6", "space_group": "R-3", "property": "effective masses", "method": {"name": "r²SCAN without spin–orbit coupling or phonons, as the bare bands' conductivity masses, averaged over each edge's carriers at 300 K", "program": "The DFT code and BoltzTraP2 26.3.1", "known_error": "We have no test on magnets, whose masses depend strongly on the functional."}, "notes": ["The distance to the next band is the least at one k-point, among the states within 0.1 eV of the edge.", "The masses are averaged over magnetic domains.", "The moments are held in their order, which a real crystal may have lost at 300 K. Another order, even of nearly the same energy, can halve or double a heavy mass.", "The remaining notes are on the crystal's structure and ground state.", "Nearly all the compounds of Ra from which the hull is built are copies of like elements' compounds, so a missing competing phase is likelier than usual.", "The gap in r²SCAN is typically 20 to 30% too narrow, by our tests.", "r²SCAN can choose the wrong magnetic order, or give one to a crystal that really has none."], "caution": "The crystal's structure or ground state is in some doubt; see the notes after the results.", "structure": {"cell": {"a": 6.182, "c": 15.141}, "sites": [["Ra", "6c", 0, 0, 0.25], ["Gd", "3a", 0, 0, 0], ["Bi", "3b", 0, 0, 0.5], ["O", "18f", 0.0119, 0.5026, 0.247]], "relaxed_in": "r²SCAN", "starting_structure": "a guess, made by putting other elements into another crystal's structure, with its cell estimated from like compounds, by learned potentials and a fit to DFT's volumes"}, "values": {"electron_mass_mₑ": 0.45, "electron_density_of_states_mass_mₑ": 0.66, "effective_density_of_conduction_states_at_300_K_per_cm3": 1.4e+19, "distance_to_the_next_conduction_band_of_its_spin_eV": 0.04, "hole_mass_mₑ": 0.98, "hole_density_of_states_mass_mₑ": 3.0, "effective_density_of_valence_states_at_300_K_per_cm3": 1.3e+20, "distance_to_the_next_valence_band_of_its_spin_eV": 0.06}, "ground_state": {"method": "r²SCAN", "program": "dft", "energy_above_hull_meV_per_atom": 0, "magnetic_order": "antiferromagnetic", "kind_of_order_is_decided_in_this_method": false}, "notes_on_the_results": {"notes": ["The magnetic cell is twice as large as the crystal's primitive cell. That folds the bands, so the next band can be the same one, brought from another wavevector.", "The remaining notes are on the crystal's structure and ground state.", "The crystal's structure is within 0.1 Å of space group Fm-3m.", "The magnetic order is undecided, since the lowest states are too close to rank with confidence.", "The gap depends on the order: in r²SCAN and on the same k-points, another state, with a net moment of 7.0 μB per formula unit, has a gap that is 0.07 eV narrower."]}, "run_times": {"this_property": ["r²SCAN single point with band energies, 5 runs (20 atoms, 108 k-points, spin-polarised): from 31 s (bands at 76 k-points) to 3.9 min (bands at 288 k-points) on 16 vCPUs, summing to 9.8 min.", "BoltzTraP2, band interpolation and Boltzmann transport (20 atoms, 18 bands, 587 irreducible k-points): 9 s on 4 vCPUs (AMD EPYC).", "Together these used 2.6 vCPU-hours."]}}